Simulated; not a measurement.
{"film": "amorphous In–Ga–Zn oxide (In:Ga:Zn = 4:1:1)", "defect": "one F in place of an O", "series": "F atoms in place of O in amorphous In–Ga–Zn oxide (In:Ga:Zn = 4:1:1), from site to site", "method": "Plane-wave PAW DFT in our DFT code, at the one k-point (¼, ¼, ¼) and at the film's own fixed lattice. r²SCAN found the structures, with the middle of a smooth cutoff at 330 eV in the searches and then at 540 eV. HSE06, DD-PBE0 and HISS are single points at those structures, at 510 eV. DD-PBE0 has 1/ε∞ = 0.257 of exact exchange, by the film's calculated ε∞, and HISS is a double range-separated hybrid. An even number of electrons was relaxed without spin, and then tested for a lower magnetic state in r²SCAN, but not in the hybrids. \"HSE06, relaxed\" is no single point, but has each structure converged again in HSE06. At each charge DFT relaxed starting structures about the site. Where a first round of those gave a form of the wanted sort, with an even number of electrons, a learned potential proposed more. The lowest form of that sort was taken, which needn't be the lowest in the cell. Where hops were searched, it then settled, step by step, into any lower minimum that it reaches with its charge kept, either over less than 0.2 eV or, if that minimum is no hop away, by a way no higher than its lowest hop. The film wasn't annealed about it. At +1 it's the ion F⁻ at the chosen O's site, or within 2.5 Å of it. At −1, r²SCAN searched for a form that traps two further electrons on metals, of which one lies within 4.2 Å of that site or of the ion. Where there is none, or the level (+1/−1) lies over the conduction edge, it's a shallow donor as far as this search shows, and any such trap is at most metastable. Its starts had the ion at or beside its site, so that form and level are for an ion that has had no time to diffuse away. Parting into a neutral vacancy and a distant ion is often lower, and is estimated apart, where both were calculated. That adds the vacancy's formation energy to that of the added ion that is its cell's lowest in r²SCAN, with no interaction or barrier. Charge 0 wasn't searched, since all three traps of one electron that we tested gave it to the band in a larger cell. A hop moves the defect by over 1.5 Å, or changes which anions are bonded to each other. It keeps its charge all the way, and in r²SCAN has a barrier back of at least 0.15 eV. Ways on which the charge leaves for a band weren't aimed at, and don't count. A move of under 2.5 Å counts only if the ion both loses a metal and gains one. Changing places with an O was hardly searched. A hop may only cross the void that it's in, and leaving that can take several times as much, so the lowest doesn't show how mobile it is. Its hops were aimed at places between the film's atoms. Most leave its own site vacant, though an O may move in. Those by way of a second vacancy, which may be far lower, weren't searched. A hop's barrier is r²SCAN's highest saddle over the start, with no zero-point energy or correction for images. Where it has several, those within 0.1 eV of that one were tested too, and some lower ones, as where its prefactor is large. Its rate adds the waiting time over any of them that lengthens the wait by a quarter or more in some method. An untested one may still be the slowest. A rate is along that one way, and counts no time in any minimum but the start. A hop's end may fall further. A single hop may be undone, so these aren't the activation energies of diffusion. Climbing-image nudged elastic bands (NEBs) ran towards the likeliest neighbouring minima. A saddle was sought at each hump, and any that converged was relaxed down both sides, until saddles, or NEBs with no hump, joined the two ends, or a few rounds had run. The lowest hops found are given, with each sort of end in turn. Rates are from harmonic transition-state theory with quantum modes and no thermal expansion, times Skodje and Truhlar's tunnelling factor for a parabolic barrier. A prefactor is one saddle's rate divided by exp(−barrier/kT), so it includes the zero-point energy, which the barrier leaves out. Every method's rate has r²SCAN's prefactor, in which any other mode within 15 cm⁻¹ of zero counts as 15. The modes are the whole cell's, at the lower cutoff. Structures and charges are r²SCAN's. A way that was still unjoined after a few rounds of NEBs was dropped, unless those put it under every joined hop, in which case more were run. In, Ga and Zn count as bonded to O, F or N within 2.65, 2.35 and 2.5 Å, and to Cl within 0.35 more. Two anions are bonded within 2.1 Å, or 2.3 with Cl. A metal's count of O leaves out an added O₂. Its bond to O is broken or made if it passes that length by 0.15 Å on both sides.", "film's_making": "The film is modelled by 7 cubic, periodic and stoichiometric cells of 174 atoms, with no surface and no hydrogen of their own. A learned potential cooled each from a melt, at 10 K/ps from 1,900 to 700 K, at no pressure. 1 more of this film's cells was dropped for beginning to crystallise. r²SCAN relaxed the cells to zero pressure, though a cube keeps a shear stress of about 1 GPa, and aged them: it put a vacancy (neutral, and +2) or a proton at each O, or a hydride beside each metal atom, relaxed, undid that and relaxed again, and kept any form that was over 0.04 eV lower with no O–O or metal–metal bond. A wider search can still find lower ones. A sputtered or ALD film isn't made so, and its structure may differ.", "known_errors": "At 14 sites of seven such defects in two compositions, r²SCAN's search was repeated with about twice the starts and paths. Two, of F and Cl in an O's place, found lower starts and hadn't ended. Of the others' 14 lowest barriers, eight stayed within 0.05 eV, and six fell, by 3 to 23%, so a lower hop is often missed. Converged again in cells four times as large, in r²SCAN at the lower cutoff, 13 barriers moved by 0.06 eV (root mean square; 4% of their mean), and one of them by about 20%. Another, which moves 26 atoms, didn't converge there. At the same structures, 94 r²SCAN barriers, none of them O₂'s, differed in VASP by 0.05 eV (root mean square; 4% of their mean), and the oxide ion's by 9%. Against the RPA at the same structures, 131 barriers of F, Cl, N₂ and the oxide ion differed by 8% in r²SCAN, 4% in HSE06, 5% in DD-PBE0 and 14% in HISS (root mean squares, over their mean of 1.3 eV). These defects' prefactors weren't tested, and nor was the harmonic approximation.", "lab_check": "We know of no measured barrier or rate that is surely this defect's, so these values are unchecked.", "cell": {"atoms": "In48 Ga12 Zn12 O102", "side_Å": 13.23, "film's_density_g/cm³": 6.37}, "site": "cell 2, site 136 (In4), an O that was chosen at random, apart from its cell's others", "charges": [{"charge": "+1", "start": {"it_is": "a fluoride ion", "its_anions": [{"atom": "F", "its_metals_(and_how_many_O_each_has)": "In at 2.08 Å (5 O), In at 2.28 Å (5 O), In at 2.61 Å (5 O)", "Bader_charge_e": -0.8}]}, "search": "18 relaxations at neighbouring places, 17 NEBs and 15 saddles, some of which may be the same", "hops": [{"hop": "F moves to another place", "its_move_Å": 3.49, "its_metals": {"kept": "none", "lost": "In3", "gained": "In2"}, "from_its_site_at_the_start_and_the_end_Å": [0.2, 3.4], "an_O_ends_within_1_Å_of_where_it_was": false, "saddles_on_the_way": 1, "film's_change": {"furthest_move": "F by 3.49 Å", "move_over_0.5_Å": "1 F and 2 O", "bonds_broken": "2 In–O", "bonds_made": "1 Zn–O"}, "saddle": {"its_unstable_mode_moves_most": "F", "its_anions": [{"atom": "F", "its_metals_(and_how_many_O_each_has)": "In at 2.06 Å (4 O), Zn at 2.08 Å (4 O)", "Bader_charge_e": -0.78}], "atoms_within_3.5_Å_of_the_moving_F_xyz": "F 0.00 0.00 0.00; In 1.51 -1.40 -0.05; Zn -1.24 -0.72 1.51; O -0.14 1.26 -2.13; O -0.10 0.39 2.62; O 0.21 -2.36 1.29; In 1.19 1.79 1.91; O 2.64 -0.07 -1.28; Ga -0.59 2.71 -1.09; O 0.19 3.06 0.51; O -2.84 0.56 1.32; O -2.62 -2.08 0.80", "imaginary_wavenumber_cm⁻¹": 92}, "end": {"it_is": "a fluoride ion", "its_anions": [{"atom": "F", "its_metals_(and_how_many_O_each_has)": "In at 2.04 Å (4 O), In at 2.09 Å (5 O)", "Bader_charge_e": -0.79}]}, "end_over_the_start_eV": {"r²SCAN": 1.48, "HSE06": 1.51, "DD-PBE0": 1.52, "HISS": 1.63}, "barrier_eV": {"r²SCAN": 1.69, "HSE06": 1.7, "DD-PBE0": 1.71, "HISS": 1.8, "HSE06, relaxed": 1.71}, "barrier's_range_across_methods": {"eV": 0.11, "percent_of_their_mean": 6}, "zero-point_change_eV": -0.02, "rates": {"100 °C": {"prefactor_THz": 9.9, "log10_of_the_rate_per_second": {"r²SCAN": -9.9, "HSE06": -9.9, "DD-PBE0": -10.1, "HISS": -11.4, "HSE06, relaxed": -10.1}, "range_in_decades": 1.5}, "250 °C": {"prefactor_THz": 9.6, "log10_of_the_rate_per_second": {"r²SCAN": -3.3, "HSE06": -3.4, "DD-PBE0": -3.5, "HISS": -4.4, "HSE06, relaxed": -3.5}, "range_in_decades": 1.1}, "400 °C": {"prefactor_THz": 9.5, "log10_of_the_rate_per_second": {"r²SCAN": 0.3, "HSE06": 0.3, "DD-PBE0": 0.2, "HISS": -0.5, "HSE06, relaxed": 0.2}, "range_in_decades": 0.8}}, "notes": ["At the end, relaxing in HSE06 led to another structure, with a move of 1.3 Å, so that has no value."]}], "barriers_of_the_other_hops_that_were_found,_in_r²SCAN_at_the_lower_cutoff_eV": [3.45]}], "note_on_the_runs": "A run of rough relaxations has up to four, with the time of all and the steps of the longest.", "run_times": ["rough r²SCAN relaxations of a search, in our DFT code, 5 runs (174 atoms): 431 to 1,130 s each on 4 vCPUs (AMD EPYC, AMD EPYC 9755, Intel Xeon).", "rough r²SCAN bands, with their saddles and descents, in our DFT code, 17 runs (174 atoms): 329 to 7,124 s each on 4 vCPUs (AMD EPYC, AMD EPYC 9755, Intel Xeon).", "r²SCAN saddle search and single point, in our DFT code (174 atoms): 460 s on 8 vCPUs (AMD EPYC 9755).", "single points in HSE06, DD-PBE0, HISS, with the search for lower states, in our DFT code, 2 runs (174 atoms): 43 to 78 s each on one H100.", "HSE06 saddle search and single point, in our DFT code (174 atoms): 38 s on one H100.", "r²SCAN relaxation and single point, in our DFT code (174 atoms): 330 s on 8 vCPUs (AMD EPYC 9755).", "HSE06 relaxation and single point, in our DFT code (174 atoms): 26 s on one H100.", "the whole cell's rough r²SCAN force constants, by finite differences, in our DFT code, 2 runs (174 atoms): 234 to 270 s each on one H100."]}